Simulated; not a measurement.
{"film": "amorphous In–Al–Zn oxide (In:Al:Zn = 3:1:2)", "defect": "one H in an oxygen vacancy", "series": "Single H atoms in oxygen vacancies in amorphous In–Al–Zn oxide (In:Al:Zn = 3:1:2), from site to site", "method": "Plane-wave PAW DFT in our DFT code, at the one k-point (¼, ¼, ¼) and at the film's own fixed lattice. r²SCAN found the structures, with the middle of a smooth cutoff at 330 eV in the searches and then at 540 eV. HSE06, DD-PBE0 and HISS are single points at those structures, at 510 eV. DD-PBE0 has 1/ε∞ = 0.274 of exact exchange, by the film's calculated ε∞, and HISS is a double range-separated hybrid. An even number of electrons was relaxed without spin, and then tested for a lower magnetic state in r²SCAN, but in the hybrids only at saddles with a narrow gap. \"HSE06, relaxed\" is no single point, but has each structure converged again in HSE06. At each charge DFT relaxed starting structures about the site, and for a full shell that stayed there a learned potential proposed more. The lowest form at the site was taken, which needn't be the lowest in the cell. Where hops were searched, it then settled, step by step, into any lower minimum that it reaches with its electrons kept, either over less than 0.2 eV or, if that minimum is no hop away, by a way no higher than its lowest hop. Values are for the settled form unless they say otherwise. Only forms with the H on metal were searched, and a hydroxyl beside trapped electrons may lie lower, as one did by 1.1 eV in r²SCAN in a cell of amorphous SnO₂. Further electrons count as the defect's if a metal within 4.2 Å of the H has a good share of them, so their trap may be a new bond beside it. Some starts at −1 moved metals, an O or the H by 1 to 3 Å to make room for one, and how fast such a form arises is unknown. The learned potential followed up only the first round of those starts, and only where that gave a new or lower form. A hop moves an O or H by over 1.5 Å to another site, or changes what an H is bonded to. It keeps any trapped electrons at every minimum and saddle on its way, and in r²SCAN has a barrier back of at least 0.15 eV. Its barrier is r²SCAN's highest saddle over the start, with no zero-point energy or correction for images. Where it has several, those within 0.1 eV of that one were tested too, and some lower ones, as where its prefactor is large. Its rate adds the waiting time over any of them that lengthens the wait by a quarter or more in some method. An untested one may still be the slowest. A rate is along that one way, and counts no time in any minimum but the start. A hop's end may fall further. A single hop may be undone, so these aren't the activation energies of diffusion. Climbing-image nudged elastic bands (NEBs) ran towards the likeliest neighbouring minima. A saddle was sought at each hump, and any that converged was relaxed down both sides, until saddles, or NEBs with no hump, joined the two ends, or a few rounds had run. The lowest hops found are given, with each sort of end in turn. Rates are from harmonic transition-state theory with quantum modes and no thermal expansion, times Skodje and Truhlar's tunnelling factor for a parabolic barrier. A prefactor is one saddle's rate divided by exp(−barrier/kT), so it includes the zero-point energy, which the barrier leaves out. Every method's rate has r²SCAN's prefactor, in which any other mode within 15 cm⁻¹ of zero counts as 15. The modes are the whole cell's, at the lower cutoff. Structures and charges are r²SCAN's. A metal counts as bonded to O and to H within 2.65 and 2.45 Å for In, 2.35 and 2.2 Å for Al and 2.5 and 2.25 Å for Zn. A bond to O is broken or made if it passes that by 0.15 Å on both sides. Coordinates are in Å from the O, the vacant site, the H or the middle of two H.", "film's_making": "The film is modelled by 6 cubic and periodic cells of 154 atoms, with no surface and no hydrogen of their own. They're fully oxidised (In at +3, Al at +3, Zn at +2), so no cation dopes them, and they have no carriers. A learned potential cooled each from a melt, at 30 K/ps from 1,900 to 700 K, at no pressure. Its cations began mixed at random, and cells so small can't show whether they would separate. r²SCAN relaxed the cells to zero pressure, though a cube keeps a shear stress, mostly of 1 to 2 GPa, and aged them: it put a vacancy (neutral, and +2) or a proton at each O, or a hydride beside each metal atom, relaxed, undid that and relaxed again, and kept forms that were over 0.04 eV lower with no O–O or metal–metal bond. A wider search can still find lower ones. A sputtered or ALD film isn't made so, and its structure may differ.", "known_errors": "A random sample of defects was repeated, across some tens of amorphous oxides of In or Sn with various other cations. At the same structures, 55 r²SCAN barriers differed in VASP by 0.04 eV (root mean square; 5% of their mean). Against the RPA at the same structures, 227 barriers differed by 14% of their mean in r²SCAN, 8% in HSE06, 7% in DD-PBE0 and 18% in HISS (root mean squares). On average r²SCAN's were 7% lower, and HISS's 7% higher. The following tests are of the same methods in amorphous In–Ga–Zn oxides, and not in this film. At 34 sites r²SCAN's search was repeated with twice the effort and another seed. Of their 50 lowest barriers, 37 stayed within 0.05 eV. The rest moved by a median of 24%, and three several-fold, mostly as the defect began in another form. At the full cutoff and with opposite finite differences, 12 hops' r²SCAN prefactors moved by 0.08 of a decade (root mean square; 20%), but the harmonic approximation itself wasn't tested. Converged again in cells eight times as large, in r²SCAN at the lower cutoff, 61 barriers moved by 0.10 eV (root mean square; 12% of their mean), and most where the defect rearranges the film widely. Nine more had saddles whose filled level lay over r²SCAN's conduction edge or within 0.3 eV of it, and at least four of those ionised. Even with their electrons kept at the defect, the nine fell by 25% on average (17% in HSE06 at those structures), and two by over 75%.", "lab_check": "Nothing that this method gives for defects in this film has been checked against measurements. Against six measured amorphous oxides with Sn or Mg, HSE06's gaps were on average 31% too narrow, and HISS's and DD-PBE0's 12 and 15% off (root mean squares). What follows is of the same method in oxides of In, Ga and Zn alone. We found no measured barrier or rate that is known to be this defect's, so these values are unchecked. Models of films' anneals and transistors' drift that were built on like calculations have missed their tests against measurements.", "cell": {"atoms": "In33 Al11 Zn22 O88", "side_Å": 12.41, "film's_density_g/cm³": 5.88}, "site": "cell 6, site 90 (In3Zn), an O that was chosen at random, apart from its cell's others", "charges": [{"charge": "+1", "start": {"vacant_O_site_in_the_perfect_film": {"its_metals_(and_how_many_O_each_has)": "Zn at 1.99 Å (4 O), In at 2.06 Å (5 O), In at 2.18 Å (6 O), In at 2.28 Å (6 O)", "Bader_charge_e": -1.3, "electron's_potential_energy_over_the_mean_at_O_eV": -0.11}, "hydrogen_is": "H on metal", "hydrogen": [{"nearest_O_Å": 2.602, "its_metals": "Zn at 1.78 Å (3 O), In at 1.82 Å (4 O)", "Bader_charge_e": -0.44}]}, "search": "50 relaxations at neighbouring places, 39 NEBs and 42 saddles", "hops": [{"hop": "from H on metal to a hydroxyl", "saddles_on_the_way": 1, "H_moves_Å": [3.23], "film's_change": {"furthest_move": "In by 0.46 Å", "bonds_broken": "1 In–O"}, "saddle": {"its_unstable_mode_moves_most": "H", "hydrogen": [{"nearest_O_Å": 1.485, "its_metals": "Zn at 2.09 Å (3 O), In at 2.11 Å (4 O), In at 2.33 Å (6 O)", "Bader_charge_e": -0.05}], "atoms_within_3.5_Å_of_the_moving_H_xyz": "H 0.00 0.00 0.00; O 0.14 -1.33 -0.65; Zn 1.99 0.52 0.40; In -0.83 1.94 0.10; In 0.17 -0.08 -2.33; O -1.86 0.78 -1.83; O 2.26 0.46 -1.50; O 2.12 -0.99 1.59; O -1.65 -0.58 2.29; In 0.30 -1.20 2.66; Zn 1.34 -2.59 0.38; Zn -3.15 0.18 -0.47; O -2.55 -1.86 -0.66; O -0.32 -3.00 1.52; O -2.86 1.74 0.74", "imaginary_wavenumber_cm⁻¹": 1290}, "end": {"hydrogen_is": "a hydroxyl", "hydrogen": [{"nearest_O_Å": 1.022, "next_O_Å": 1.54, "between_those_O_Å": 2.52, "nearest_O's_metals": "Zn at 2.06 Å (5 O), In at 2.15 Å (5 O), In at 2.16 Å (6 O)", "Bader_charge_e": 0.62}], "trapped_electrons": {"of_the_highest_filled_level": "In with 3 O has 23% (and gains 0.76 e), Zn with 3 O has 16% (and gains 0.34 e)", "closest_of_those_metals": "In–Zn at 2.76 Å, against 3.91 in the perfect film"}}, "end_over_the_start_eV": {"r²SCAN": -0.68, "HSE06": -0.85, "DD-PBE0": -0.83, "HISS": -0.71, "HSE06, relaxed": -0.84}, "barrier_eV": {"r²SCAN": 1.12, "HSE06": 1.19, "DD-PBE0": 1.24, "HISS": 1.49, "HSE06, relaxed": 1.2}, "barrier's_range_across_methods": {"eV": 0.37, "percent_of_their_mean": 29}, "repeats": [{"method": "Exact exchange with RPA correlation in our DFT code, on r²SCAN's orbitals, with a screening cutoff of 200 eV and at the same k-point and structures. The program warns of so coarse a mesh, but in one InGaZnO₄ cell a 2×2×2 one moved a level and two barriers by under 0.01 eV (about 1% of a barrier).", "barrier_eV": 1.28}], "zero-point_change_eV": -0.09, "rates": {"100 °C": {"prefactor_THz": 530.0, "log10_of_the_rate_per_second": {"r²SCAN": -0.4, "HSE06": -1.4, "DD-PBE0": -2.0, "HISS": -5.3, "HSE06, relaxed": -1.5}, "range_in_decades": 4.9, "H's_rate_over_D's": 3.9}, "250 °C": {"prefactor_THz": 150.0, "log10_of_the_rate_per_second": {"r²SCAN": 3.4, "HSE06": 2.7, "DD-PBE0": 2.2, "HISS": -0.1, "HSE06, relaxed": 2.6}, "range_in_decades": 3.5, "H's_rate_over_D's": 2.2}, "400 °C": {"prefactor_THz": 91.0, "log10_of_the_rate_per_second": {"r²SCAN": 5.6, "HSE06": 5.0, "DD-PBE0": 4.7, "HISS": 2.8, "HSE06, relaxed": 5.0}, "range_in_decades": 2.7, "H's_rate_over_D's": 1.8}}}, {"hop": "from H on metal to a hydroxyl", "saddles_on_the_way": 1, "H_moves_Å": [2.54], "film's_change": {"furthest_move": "In by 0.45 Å"}, "saddle": {"its_unstable_mode_moves_most": "H", "hydrogen": [{"nearest_O_Å": 1.55, "its_metals": "In at 1.90 Å (4 O)", "Bader_charge_e": -0.02}], "atoms_within_3.5_Å_of_the_moving_H_xyz": "H 0.00 0.00 0.00; O -0.78 -0.77 1.10; In -0.20 1.71 -0.79; In 1.07 -1.55 1.75; O -2.25 1.50 -0.13; Zn -2.47 -0.12 -1.31; O -0.05 2.48 1.31; O 0.90 -2.05 -1.70; In -1.77 1.26 1.89; O -1.18 0.45 -2.70; Zn 2.97 0.06 -0.43; In 0.81 -0.49 -3.04; In -1.81 -2.64 0.44; O -1.86 -2.13 -1.58; O 2.91 -1.41 0.72; O 0.37 -3.31 0.70; O 1.40 0.03 3.19", "imaginary_wavenumber_cm⁻¹": 1117}, "end": {"hydrogen_is": "a hydroxyl", "hydrogen": [{"nearest_O_Å": 0.975, "next_O_Å": 2.58, "between_those_O_Å": 2.96, "nearest_O's_metals": "In at 2.20 Å (5 O), In at 2.32 Å (5 O), In at 2.56 Å (6 O)", "Bader_charge_e": 0.53}], "trapped_electrons": {"of_the_highest_filled_level": "In with 3 O has 22% (and gains 0.80 e), Zn with 3 O has 14% (and gains 0.30 e)", "closest_of_those_metals": "In–Zn at 2.84 Å, against 3.91 in the perfect film"}}, "end_over_the_start_eV": {"r²SCAN": -0.12, "HSE06": -0.22, "DD-PBE0": -0.2, "HISS": -0.06, "HSE06, relaxed": -0.23}, "barrier_eV": {"r²SCAN": 1.22, "HSE06": 1.25, "DD-PBE0": 1.29, "HISS": 1.47, "HSE06, relaxed": 1.26}, "barrier's_range_across_methods": {"eV": 0.26, "percent_of_their_mean": 20}, "zero-point_change_eV": -0.05, "rates": {"100 °C": {"prefactor_THz": 210.0, "log10_of_the_rate_per_second": {"r²SCAN": -2.1, "HSE06": -2.6, "DD-PBE0": -3.1, "HISS": -5.6, "HSE06, relaxed": -2.7}, "range_in_decades": 3.5, "H's_rate_over_D's": 2.8}, "250 °C": {"prefactor_THz": 99.0, "log10_of_the_rate_per_second": {"r²SCAN": 2.3, "HSE06": 1.9, "DD-PBE0": 1.6, "HISS": -0.2, "HSE06, relaxed": 1.8}, "range_in_decades": 2.5, "H's_rate_over_D's": 1.9}, "400 °C": {"prefactor_THz": 73.0, "log10_of_the_rate_per_second": {"r²SCAN": 4.7, "HSE06": 4.5, "DD-PBE0": 4.2, "HISS": 2.8, "HSE06, relaxed": 4.4}, "range_in_decades": 1.9, "H's_rate_over_D's": 1.7}}}, {"hop": "H moves among the metals", "saddles_on_the_way": 5, "H_moves_Å": [3.9], "film's_change": {"furthest_move": "In by 1.76 Å", "move_over_0.5_Å": "6 In, 14 O and 8 Zn", "bonds_broken": "7 In–O and 10 Zn–O", "bonds_made": "10 In–O and 8 Zn–O"}, "saddle": {"its_unstable_mode_moves_most": "H", "hydrogen": [{"nearest_O_Å": 2.416, "its_metals": "Zn at 1.74 Å (3 O), In at 2.20 Å (4 O)", "Bader_charge_e": -0.41}], "atoms_within_3.5_Å_of_the_moving_H_xyz": "H 0.00 0.00 0.00; Zn 0.79 -0.56 -1.44; In 0.34 -1.62 1.45; O 0.40 -2.29 -0.65; O 2.17 0.70 -1.00; O -1.94 1.68 0.27; O -1.73 -1.69 1.09; O 0.71 2.43 0.93; In -1.00 1.54 2.10; In -1.86 -2.07 -0.87; O -0.03 -0.17 2.94; In 1.16 2.50 -1.16; Zn 2.09 1.33 1.73; O 2.71 -0.49 2.04", "imaginary_wavenumber_cm⁻¹": 343}, "end": {"hydrogen_is": "H on metal", "hydrogen": [{"nearest_O_Å": 2.323, "its_metals": "Zn at 1.69 Å (4 O), In at 1.76 Å (4 O)", "Bader_charge_e": -0.37}]}, "end_over_the_start_eV": {"r²SCAN": 0.79, "HSE06": 0.65, "DD-PBE0": 0.61, "HISS": 0.39, "HSE06, relaxed": 0.66}, "barrier_eV": {"r²SCAN": 1.72, "HSE06": 1.71, "DD-PBE0": 1.7, "HISS": 1.6, "HSE06, relaxed": 1.72}, "barrier's_range_across_methods": {"eV": 0.13, "percent_of_their_mean": 7}, "zero-point_change_eV": 0.05, "rates": {"100 °C": {"prefactor_THz": 2.4, "log10_of_the_rate_per_second": {"r²SCAN": -10.8, "HSE06": -10.7, "DD-PBE0": -10.6, "HISS": -9.2, "HSE06, relaxed": -10.9}, "range_in_decades": 1.7, "H's_rate_over_D's": 1.5}, "250 °C": {"prefactor_THz": 3.1, "log10_of_the_rate_per_second": {"r²SCAN": -4.0, "HSE06": -4.0, "DD-PBE0": -3.9, "HISS": -2.9, "HSE06, relaxed": -4.1}, "range_in_decades": 1.2, "H's_rate_over_D's": 1.4}, "400 °C": {"prefactor_THz": 3.4, "log10_of_the_rate_per_second": {"r²SCAN": -0.3, "HSE06": -0.3, "DD-PBE0": -0.2, "HISS": 0.6, "HSE06, relaxed": -0.4}, "range_in_decades": 0.9, "H's_rate_over_D's": 1.4}}}]}], "note_on_the_runs": "A run of rough relaxations has up to four, with the time of all and the steps of the longest.", "run_times": ["rough r²SCAN relaxations of a search, in our DFT code, 18 runs (154 atoms): 413 to 1,453 s each on 4 vCPUs (AMD EPYC, Intel Xeon).", "rough r²SCAN bands, with their saddles and descents, in our DFT code, 39 runs (154 atoms): 164 to 4,640 s each on 4 vCPUs (AMD EPYC, Intel Xeon).", "r²SCAN saddle search and single point, in our DFT code, 3 runs (154 atoms): 155 to 276 s each on 8 vCPUs (AMD EPYC).", "single points in HSE06, DD-PBE0, HISS, with the search for lower states, in our DFT code, 4 runs (154 atoms): 658 to 1,049 s each on 16 vCPUs (AMD EPYC, Intel Xeon).", "HSE06 saddle search and single point, in our DFT code, 2 runs (154 atoms): 647 to 923 s each on 16 vCPUs (AMD EPYC, Intel Xeon).", "r²SCAN relaxation and single point, in our DFT code, 3 runs (154 atoms): 196 to 420 s each on 8 vCPUs (AMD EPYC, Intel Xeon).", "HSE06 relaxation and single point, in our DFT code, 2 runs (154 atoms): 347 to 481 s each on 16 vCPUs (AMD EPYC, Intel Xeon).", "the whole cell's rough r²SCAN force constants, by finite differences, in our DFT code, 4 runs (154 atoms): 152 to 164 s each on one H100.", "single points in HSE06, DD-PBE0, HISS, with the search for lower states, in our DFT code, 2 runs (154 atoms): 49 to 53 s each on one H100.", "HSE06 relaxation and single point, in our DFT code (154 atoms): 25 s on one H100.", "HSE06 saddle search and single point, in our DFT code (154 atoms): 38 s on one H100.", "single point with r²SCAN, then the RPA, in our DFT code, 2 runs (154 atoms): 76 to 84 s each on one H100."]}